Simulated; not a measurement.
{"formula": "Ca3In2Ge4", "space_group": "C2/m", "property": "orbital make-up of the electronic states", "method": {"name": "r²SCAN, with Löwdin's projections of the states", "program": "our DFT code", "known_error": "In our tests on 61 crystals, our DFT code and VASP agreed within 0.05 eV on a centre and 1 point on a share nine times in ten, but another choice of orbitals often changes a share by 10 to 60% of itself, and typically moves a centre by 0.1 eV, or by 0.3 for an early metal's d and 0.7 for a metal's p."}, "notes": ["Our DFT code projects the states on free atoms' orbitals, made orthogonal by Löwdin's method, and our own script averages over energy, so counts and shares are approximate.", "A shell's centre is the mean energy of the middle 80% of its filled states, over all its element's atoms, and its marks are the means around their 10% and 90% points. Its count includes its share of the bonds, so a formally empty shell has one too.", "Energies are from the Fermi level, and states are counted down to −17 eV. A shell may have gaps between its marks, so its centre is a mean and needn't be a level. Weight in a distant band can pull a mark far out, and the centre too.", "Densities of states are of both spins, and are converged to about 5%, except beside narrow peaks and in dips. Those at the Fermi level are averaged over about 0.1 eV, so beside a steep edge they take in its tail.", "The rest of the states lies in shells that aren't named, such as most elements' outer s, or in no orbital, as between the atoms. Most metals' empty p shells aren't projected on, so their neighbours' counts and shares take in part of that weight.", "The empty d shell of Ca is projected on for the shares, and not for the counts.", "The d shell of Ca is wide enough to take in part of the neighbours' states, so its weight at the Fermi level can be too high.", "These states are calculated without spin–orbit coupling, which would split In 5p."], "structure": {"cell": {"a": 12.534, "b": 4.171, "c": 9.086, "beta": 112.75}, "sites": [["Ca", "2a", 0, 0, 0], ["Ca", "4i", 0.3926, 0, 0.3097], ["In", "4i", 0.3009, 0, 0.6609], ["Ge", "4i", 0.0834, 0, 0.3896], ["Ge", "4i", 0.2959, 0, 0.9608]], "relaxed_in": "r²SCAN", "starting_structure": "a guess, made by putting other elements into a known structure and scaling its cell"}, "values": {"filled_shells": {"In 5s": {"electrons_per_atom": 1.1, "centre_eV": -6.33, "lower_mark_eV": -10.3, "upper_mark_eV": -2.7}, "In 5p": {"electrons_per_atom": 2.1, "centre_eV": -4.18, "lower_mark_eV": -9.4, "upper_mark_eV": -1.2}, "Ge 4s": {"electrons_per_atom": 1.5, "centre_eV": -8.5, "lower_mark_eV": -10.8, "upper_mark_eV": -3.7}, "Ge 4p": {"electrons_per_atom": 3.4, "centre_eV": -2.71, "lower_mark_eV": -6.3, "upper_mark_eV": -0.8}}, "states_at_the_fermi_level_per_eV_per_atom": 0.12, "mean_states_per_eV_per_atom_in_ranges_from_the_fermi_level": {"−1.5 to 0 eV": 0.38, "−0.3 to 0 eV": 0.14, "0 to 0.3 eV": 0.13, "0 to 1.5 eV": 0.41}, "shares_at_the_fermi_level_percent": {"Ge 4p": 43, "Ca 3d": 23, "In 5p": 9, "In 5s": 9, "Ge 4s": 7, "the rest": 9}, "states_at_the_fermi_level_per_eV_per_atom_of_its_element": {"Ca 3d": 0.079, "In 5s": 0.046, "In 5p": 0.049, "Ge 4s": 0.018, "Ge 4p": 0.11}}, "ground_state": {"method": "r²SCAN", "program": "our DFT code", "energy_above_hull_meV_per_atom": 72, "magnetic_order": "none"}, "notes_on_the_results": {"notes": ["Within 1.5 eV of the Fermi level the density of states, per eV and atom and averaged over about 0.1 eV, is highest (0.65) at +1.20 eV. Within 1.5 eV of the Fermi level it is lowest (0.11) at +0.05 eV."]}, "run_times": {"this_property": ["Our DFT code, r²SCAN single point with density of states, 2 runs (9 atoms, 9×9×9 k-mesh, 17×17×17 k-mesh for the density of states): 87 s to 1.7 min each on 16 vCPUs (AMD EPYC).", "Of these, the runs added for the analysis of the shells (methods run: r²SCAN) used 23 vCPU-minutes.", "Of these, the runs added for the analysis of the Fermi level (methods run: r²SCAN) used 28 vCPU-minutes.", "A calculation may also rest on runs that weren't added for it."]}}